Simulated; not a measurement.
{"formula": "Mg3VN3", "space_group": "Cmcm", "property": "effective masses", "method": {"name": "r²SCAN without spin–orbit coupling or phonons, as the bare bands' conductivity masses, averaged over each edge's carriers at 300 K", "program": "The DFT code and BoltzTraP2 26.3.1"}, "notes": ["A carrier's mass is the harmonic mean over directions.", "The distance to the next band is the least at one k-point, among the states within 0.1 eV of the edge.", "Coordinates of k are in the reciprocal axes of the conventional cell."], "caution": "Some of these results are doubtful; see the notes after them.", "structure": {"cell": {"a": 7.757, "b": 9.707, "c": 4.42}, "sites": [["Mg", "4c", 0, 0.1061, 0.25], ["Mg", "8g", 0.221, 0.3917, 0.25], ["V", "4c", 0, 0.6941, 0.25], ["N", "4c", 0, 0.8801, 0.25], ["N", "8g", 0.2072, 0.6144, 0.25]], "relaxed_in": "r²SCAN", "starting_structure": "a guess, made by putting other elements into another crystal's structure, and relaxing or resizing it with learned potentials"}, "values": {"electron_mass_mₑ": 0.25, "electron_masses_by_direction_mₑ": {"along c": 0.094, "along a": 1.0, "along b": 2.2}, "electron_density_of_states_mass_mₑ": 0.96, "effective_density_of_conduction_states_at_300_K_per_cm3": 2.3e+19, "conduction_bottom_at": "zone-boundary point k = (0, 0, 0.5)", "distance_to_the_next_conduction_band_eV": 0.0, "hole_mass_mₑ": 0.41, "hole_masses_by_direction_mₑ": {"along c": 0.14, "along a": 16, "along b": 17}, "hole_density_of_states_mass_mₑ": 6.6, "effective_density_of_valence_states_at_300_K_per_cm3": 4.3e+20, "valence_top_at": "zone-boundary point k = (0, 0, 0.5)", "distance_to_the_next_valence_band_eV": 0.0}, "ground_state": {"method": "r²SCAN", "program": "dft", "energy_above_hull_meV_per_atom": 43, "magnetic_order": "none"}, "notes_on_the_results": {"notes": ["Two bands meet at the conduction bottom, to within 5 meV.", "The gap of these bands, 0.76 eV, is well under HSE06's with spin–orbit coupling, 1.38, so a light band's mass is probably too light.", "The remaining notes are on the crystal's structure and ground state.", "At its size, the gap in r²SCAN is typically 20 to 40% too narrow, by our tests, and can be under half the real one."], "on_the_method": {"known_error": "These bands' gap is far from HSE06's, which our tests don't cover, and a light band's mass can then be off by a factor of two or more."}}, "run_times": {"this_property": ["r²SCAN single point with band energies, 2 runs (14 atoms, 128 k-points): 8 s (bands at 1 k-point) and 12 s (bands at 64 k-points) on 4 vCPUs (AMD EPYC).", "r²SCAN single point with band energies, 5 runs (14 atoms, 128 k-points): from 9 s (bands at 253 k-points) to 13 s (bands at 256 k-points) on 16 vCPUs (AMD EPYC), summing to 55 s.", "BoltzTraP2, band interpolation and Boltzmann transport (14 atoms, 4 bands, 735 irreducible k-points): 37 s on 4 vCPUs (AMD EPYC).", "Together these used 18 vCPU-minutes."]}}